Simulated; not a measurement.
{"series": "The (10-14) twin boundary in WC type crystals", "what_changes": "the crystal", "about": "These values are gathered from the members' own records, and the series may have further members that aren't given here. A pair of members is compared in the methods that have both. The methods disagree on it if two put it in opposite orders, each by more than any stated margin, and it's otherwise too close to tell if one is within that margin. Signs are counted likewise. A percentage is null where the mean size is within the margin. Agreement between methods doesn't show that they're right.", "quantities": [{"quantity": "the boundary's energy, in J/m²", "methods_and_checks": ["DFT at 0 K in the DFT code, on the lowest form that a search with potentials found, but for any that was set aside. r²SCAN relaxed it, and PBEsol and RPBE are single points, scaled to their own bulk volumes. The boundary has the crystal's own composition. The parted faces keep the boundary's repeat, with no larger reconstruction, and may keep part of the boundary. A larger repeat or a further search may find a weaker cut. Our energies of conducting compounds' boundaries have no lab check, as we found no usable measurement."], "members": [{"member": "MoP", "note": "Few or none of the search's random starts led straight to this form, so a lower one may well exist.", "r²SCAN": 1.657, "PBEsol": 1.655, "RPBE": 1.46}, {"member": "TaN", "note": "Few or none of the search's random starts led straight to this form, so a lower one may well exist.", "r²SCAN": 2.403, "PBEsol": 2.438, "RPBE": 2.013}, {"member": "WC", "note": "With all its atoms free, an earlier cleaved cell's thin grains or its second boundary changed. So the half of this one around that boundary was held, which can leave the work a few per cent high.", "r²SCAN": 3.278, "PBEsol": 3.285, "RPBE": 3.012}], "agreement": {"margin": 0.02, "all methods": {"on_each_member's_sign": {"agree": 3, "disagree": 0}, "on_each_pair's_order": {"agree": 3, "disagree": 0}}, "PBEsol against r²SCAN": {"on_each_member's_sign": {"agree": 3, "disagree": 0}, "on_each_pair's_order": {"agree": 3, "disagree": 0}, "mean_difference": 0.0133, "mean_absolute_difference_as_percent_of_the_mean_size": 0.6, "mean_absolute_difference_in_changes_between_members_as_percent_of_their_mean_size": 2.3}, "RPBE against r²SCAN": {"on_each_member's_sign": {"agree": 3, "disagree": 0}, "on_each_pair's_order": {"agree": 3, "disagree": 0}, "mean_difference": -0.284, "mean_absolute_difference_as_percent_of_the_mean_size": 11.6, "mean_absolute_difference_in_changes_between_members_as_percent_of_their_mean_size": 11.9}}}, {"quantity": "the work of separation, in J/m²", "methods_and_checks": ["DFT at 0 K in the DFT code, on the lowest form that a search with potentials found, but for any that was set aside. r²SCAN relaxed it, and PBEsol and RPBE are single points, scaled to their own bulk volumes. The boundary has the crystal's own composition. The parted faces keep the boundary's repeat, with no larger reconstruction, and may keep part of the boundary. A larger repeat or a further search may find a weaker cut. Our energies of conducting compounds' boundaries have no lab check, as we found no usable measurement."], "members": [{"member": "MoP", "note": "Few or none of the search's random starts led straight to this form, so a lower one may well exist.", "r²SCAN": 3.43, "PBEsol": 3.91, "RPBE": 2.83}, {"member": "TaN", "note": "Few or none of the search's random starts led straight to this form, so a lower one may well exist.", "r²SCAN": 4.52, "PBEsol": 4.71, "RPBE": 3.63}, {"member": "WC", "note": "With all its atoms free, an earlier cleaved cell's thin grains or its second boundary changed. So the half of this one around that boundary was held, which can leave the work a few per cent high.", "r²SCAN": 5.55, "PBEsol": 5.97, "RPBE": 4.7}], "agreement": {"margin": 0.04, "all methods": {"on_each_member's_sign": {"agree": 3, "disagree": 0}, "on_each_pair's_order": {"agree": 3, "disagree": 0}}, "PBEsol against r²SCAN": {"on_each_member's_sign": {"agree": 3, "disagree": 0}, "on_each_pair's_order": {"agree": 3, "disagree": 0}, "mean_difference": 0.363, "mean_absolute_difference_as_percent_of_the_mean_size": 8.1, "mean_absolute_difference_in_changes_between_members_as_percent_of_their_mean_size": 13.7}, "RPBE against r²SCAN": {"on_each_member's_sign": {"agree": 3, "disagree": 0}, "on_each_pair's_order": {"agree": 3, "disagree": 0}, "mean_difference": -0.78, "mean_absolute_difference_as_percent_of_the_mean_size": 17.3, "mean_absolute_difference_in_changes_between_members_as_percent_of_their_mean_size": 13.7}}}, {"quantity": "the excess volume, in Å³/Å²", "methods_and_checks": ["DFT at 0 K in the DFT code, on the lowest form that a search with potentials found, but for any that was set aside. r²SCAN relaxed it, and PBEsol and RPBE are single points, scaled to their own bulk volumes. The boundary has the crystal's own composition. The parted faces keep the boundary's repeat, with no larger reconstruction, and may keep part of the boundary. A larger repeat or a further search may find a weaker cut. Our energies of conducting compounds' boundaries have no lab check, as we found no usable measurement."], "members": [{"member": "MoP", "note": "Few or none of the search's random starts led straight to this form, so a lower one may well exist.", "r²SCAN": 0.35}, {"member": "TaN", "note": "Few or none of the search's random starts led straight to this form, so a lower one may well exist.", "r²SCAN": 0.26}, {"member": "WC", "note": "With all its atoms free, an earlier cleaved cell's thin grains or its second boundary changed. So the half of this one around that boundary was held, which can leave the work a few per cent high.", "r²SCAN": 0.12}]}]}